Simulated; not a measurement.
{"material": "P6₃mc MoN(11-20) on R-3 La₄Ti₃O₁₂(0001)", "family": "metals on semiconductors and insulators", "design": {"substrate": "La4Ti3O12", "film": "MoN", "fit": 1}, "method": "One abrupt interface between two stoichiometric slabs in vacuum, at 0 K, with the film strained to the substrate. Indices are on the axes of each space group's standard setting. Each crystal was relaxed beforehand in r²SCAN+rVV10 in VASP. The learned potential PET-MAD ranked its faces and endings, and with D3 chose the arrangement, and but for magnetic metals and some other magnets set the film's thinning and inner displacements and each slab's far face, which DFT holds as they are. r²SCAN+rVV10 in our DFT code (PAW, 480 eV, dipole correction) relaxed up to 6 Å on each side of the interface, and the same atoms of each slab alone, for up to three pairs of endings. The values are those of the pair with the highest work of separation less the cost of its two cuts, which is the potential's less what the bare slabs gain in DFT. Band edges are those of the unstrained bulk crystals in HSE06, plus any spin–orbit shift from r²SCAN in VASP, lined up by the atoms' potentials in each slab's middle, and followed to the interface along any field there.", "check_against_measurements": {"summary": "The barriers were compared with published measurements on 249 pairs, whatever face was measured and with a pair's two barriers related by its measured gap, and were 0.45 eV off for electrons and 0.53 for holes (root mean square), with the largest misses on wide gaps. Their differences between two substrates under one metal beat predicting none, though for electrons only narrowly without the gaps of over 5 eV, but those between two metals on one substrate didn't: they were 0.44 eV off against 0.38, though 70% of those measured at 0.2 eV or more had the right sign. The works were compared with those of 62 pairs, mostly from liquid drops on ceramics or glass and then raised by 28% (the median by which the solid metals' calculated surface energies exceed their liquids' measured surface tensions), and were 0.76 J/m² too high on average, most of all on nitrides, SiC and diamond, and their differences were worse than predicting none (1.04 against 0.54 J/m²). The dipole is unchecked. Where two metals' barriers were calculated to differ by 0.65 eV or more, the measured difference was typically a third of that, so a ranking of metals is the calculation's, and may not hold in real contacts. The 25 electron barriers that were calculated at 0.6 eV or less, with 1.5 eV or more for holes, were 0.5 eV too low on average. About a fifth of the library was added after this comparison: most of its magnets, ordered alloys and semimetals, every crystal of over 24 atoms, and those with Pr, Nd or a noble gas. Eleven electron barriers with those metals, seven of them Cr's, were then 0.77 eV off, or 0.43 without Cr on BN, which was 2.2 eV too low. Three more were stopped unfinished.", "properties": {"electron barrier": {"bar": "missed, with an error in a change of substrate of 0.63 eV, against a bar of 0.40 and 1.31 for predicting no change", "least_change_taken_as_resolved": "0.65 eV"}, "hole barrier": {"bar": "missed, with an error in a change of substrate of 0.80 eV, against a bar of 0.40 and 1.71 for predicting no change", "least_change_taken_as_resolved": "0.8 eV"}}, "failed": {"a barrier's change between two metals on one substrate": "an error of 0.44 eV, against a bar of 0.40 and 0.38 for predicting no change", "work of separation": "an error in a change of 1.04 J/m², against a bar of 0.45 and 0.54 for predicting no change"}}, "known_limit": "Against measurements of liquid metals on crystals with a gap, this method's works of separation did worse than predicting no change. They are those of ideal, clean faces, and can be many times the measured ones, above all on diamond, SiC and nitrides. Our DFT code often warns that a k-mesh, which is shifted off Γ, lacks the crystal's symmetry. For 107 bulk crystals with that warning, the HSE06 gaps were within 0.1 eV of VASP's. Its effect on the slabs is untested.", "warnings": ["Nothing tests how far the two crystals would react in time, or whether this interface could be grown. Other faces, endings or oxygen contents can give very different values."], "caution": "Some of these results are doubtful; see the notes after them.", "substrate": {"formula": "La4Ti3O12", "space_group": "R-3", "lattice_lengths_A": [5.55, 5.55, 26.082], "face": "(0001)", "cells_in_the_ending": 1, "outer_planes_before_relaxing": "La, O₃ at 0.3 Å, Ti at 1.1 Å, LaO₃ at 2.4 Å", "on_the_relaxed_bare_face": "each element's outermost atom lies at a depth of 0.0 Å for La, 0.0 Å for O and 0.8 Å for Ti", "hse06_gap_eV": 4.5, "r2scan_rvv10_gap_without_spin_orbit_coupling_eV": 3.38, "spin_orbit_coupling_included": true, "bare_ionisation_energy_eV": 6.13, "bare_electron_affinity_eV": 1.64}, "film": {"formula": "MoN", "space_group": "P6_3mc", "lattice_lengths_A": [5.733, 5.733, 5.637], "face": "(11-20)", "cells_in_the_ending": 1, "outer_planes_before_relaxing": "Mo₄N₄, Mo₄N₄ at 1.4 Å, Mo₄N₄ at 2.9 Å", "on_the_relaxed_bare_face": "each element's outermost atom lies at a depth of 0.0 Å for N and 0.2 Å for Mo", "note": "The lattice lengths are the unstrained crystal's, and the bare levels the strained film's.", "bare_work_function_eV": 4.02}, "fit": "1 cell of MoN(11-20) on 2 of La₄Ti₃O₁₂(0001), with [0001] along [1-210], in 53.3 Å² and 194 atoms; the film is strained by −1.6% and −3.2% in the plane and +2.6% along its normal", "values": {"electron_barrier_eV": 0.51, "hole_barrier_eV": 3.98, "work_of_separation_J_per_m2": 2.35, "shortest_distance_across_A": 2.07, "interface_dipole_eV": 1.86}, "standard_errors": {"work_of_separation_J_per_m2": 0.02, "electron_barrier_eV": 0.2, "hole_barrier_eV": 0.2, "interface_dipole_eV": 0.2}, "definitions": {"electron_barrier_eV": "The substrate's conduction edge less the Fermi level.", "hole_barrier_eV": "The Fermi level less the substrate's valence edge.", "work_of_separation_J_per_m2": "The energy to part the interface into two relaxed slabs, with the film still strained.", "shortest_distance_across_A": "The shortest distance between an atom of the substrate and one of the film.", "interface_dipole_eV": "How far joining raises the film's levels against the substrate's, from where a common vacuum level puts them.", "standard_errors": "Rough allowances for tied endings, a field in a slab, charge in r²SCAN's bands or a semimetal's gap on the k-mesh. They aren't statistical, and leave out the method's own error."}, "search": ["the learned potential PET-MAD, with D3's dispersion, relaxed 96 placings of 3 pairs of endings, and has a work of separation of 2.50 J/m² for this one", "La₄Ti₃O₁₂ ends, before relaxing and in one cell of its face, in La, O₃ at 0.3 Å, Ti at 1.1 Å, LaO₃ at 2.4 Å", "MoN ends, before relaxing and in one cell of its face, in Mo₄N₄, Mo₄N₄ at 1.4 Å, Mo₄N₄ at 2.9 Å"], "other_endings": ["in the same DFT with MoN ending in Mo₄N₄, Mo₄N₄ at 1.5 Å, Mo₄N₄ at 3.0 Å, which ranks 0.04 J/m² behind: electron barrier 0.56 eV, hole barrier 3.94 eV, dipole +1.79 eV and work of separation 2.30 J/m², with a bare work function of 3.99 eV for MoN and Mo–O nearest across (its joined cell's furthest atom, of O, moved 0.36 Å)", "in the same DFT with MoN ending in Mo₂N₂, Mo₄N₄ at 1.5 Å, Mo₄N₄ at 3.0 Å (the cut goes through a plane of Mo₄N₄, and leaves it partly filled, with Mo₂N₂), which ranks 0.60 J/m² behind: electron barrier 1.08 eV, hole barrier 3.41 eV, dipole +1.60 eV and work of separation 1.75 J/m², with a bare work function of 4.32 eV for MoN and Mo–O nearest across (its joined cell's furthest atom, of La, moved 0.36 Å)", "another pair of endings ties with the first, in this ranking or in the potential's alone, so its values could have come first"], "bonding": "shortest distance across 2.07 Å (Mo–O, the film's atom first); contacts within 1.17 times their covalent radii and 0.7 Å of both atoms' shortest: Mo–O 7.5 per nm² at 2.07–2.13 Å, N–La 3.7 per nm² at 2.36–2.37 Å", "structure": {"cell_A": [[5.55, 0.0, 0.0], [0.0, 9.612, 0.0], [0.0, 0.0, 53.76]], "symbols": "La O O O Ti La O O O Ti O O O La Ti O O O La La O O O Ti La O O O Ti O O O La Ti O O O La La O O O Ti La O O O Ti O O O La Ti O O O La La O O O Ti La O O O Ti O O O La Ti O O O La La O O O Ti La O O O Ti O O O La Ti O O O La La O O O Ti La O O O Ti O O O La Ti O O O La Mo Mo N N N N Mo Mo Mo Mo Mo Mo N N N N Mo Mo N N N N Mo Mo Mo Mo Mo Mo N N N N Mo Mo N N N N Mo Mo Mo Mo Mo Mo N N N N Mo Mo N N N N Mo Mo Mo Mo Mo Mo N N N N Mo Mo N N N N Mo Mo Mo Mo Mo Mo N N N N", "substrate_atoms": 114, "positions_from_the_learned_potential_A": [[5.55, 3.21, 7.27], [3.93, 0.42, 7.3], [1.17, 1.2, 7.3], [3.22, 3.19, 7.3], [2.77, 1.6, 8.08], [2.77, 4.81, 9.21], [1.53, 2.73, 9.41], [4.36, 2.11, 9.42], [5.19, 4.77, 9.41], [0.0, 3.2, 10.55], [4.01, 3.71, 11.61], [1.22, 4.29, 11.6], [0.34, 1.61, 11.61], [2.77, 1.6, 11.7], [2.77, 4.81, 12.89], [4.31, 1.14, 13.7], [1.6, 0.5, 13.7], [2.41, 3.17, 13.7], [0.0, 3.2, 14.01], [2.77, 1.6, 15.7], [4.01, 3.67, 16.01], [1.17, 4.3, 16.01], [0.37, 1.64, 16.01], [0.0, 0.0, 16.82], [5.55, 3.2, 18.01], [4.32, 1.08, 18.12], [1.55, 0.52, 18.12], [2.45, 3.2, 18.12], [2.77, 1.6, 19.2], [1.23, 2.12, 20.28], [4.0, 2.68, 20.28], [3.1, 0.0, 20.28], [0.0, 0.0, 20.4], [5.55, 3.2, 21.58], [4.31, 4.34, 22.4], [1.6, 3.71, 22.4], [5.18, 1.57, 22.4], [2.77, 1.6, 22.7], [2.77, 4.81, 24.4], [1.24, 2.07, 24.7], [3.95, 2.7, 24.7], [3.14, 0.04, 24.7], [0.0, 3.2, 25.52], [2.77, 1.59, 26.65], [4.34, 4.19, 26.89], [1.51, 3.7, 26.9], [5.23, 1.5, 26.73], [0.01, 9.61, 27.87], [4.08, 0.65, 28.99], [1.24, 1.18, 28.88], [3.06, 3.28, 29.11], [5.53, 3.22, 29.06], [2.75, 1.5, 30.21], [1.48, 2.45, 31.32], [4.18, 2.08, 31.35], [5.15, 4.71, 30.89], [0.03, 0.02, 31.25], [2.77, 8.02, 7.27], [1.16, 5.23, 7.3], [3.95, 6.0, 7.3], [0.45, 8.0, 7.3], [5.55, 6.41, 8.08], [5.55, 0.0, 9.21], [4.31, 7.53, 9.41], [1.59, 6.92, 9.42], [2.42, 9.57, 9.41], [2.78, 8.01, 10.55], [1.23, 8.52, 11.61], [3.99, 9.1, 11.6], [3.11, 6.42, 11.61], [0.0, 6.41, 11.7], [5.55, 9.61, 12.89], [1.54, 5.94, 13.7], [4.38, 5.31, 13.7], [5.18, 7.97, 13.7], [2.77, 8.01, 14.01], [-0.0, 6.41, 15.7], [1.24, 8.48, 16.01], [3.95, 9.11, 16.01], [3.14, 6.44, 16.01], [2.77, 4.81, 16.82], [2.77, 8.01, 18.01], [1.55, 5.89, 18.12], [4.32, 5.33, 18.12], [5.23, 8.01, 18.12], [-0.0, 6.41, 19.2], [4.0, 6.93, 20.28], [1.23, 7.49, 20.28], [0.32, 4.81, 20.28], [2.77, 4.81, 20.4], [2.77, 8.01, 21.58], [1.54, 9.15, 22.4], [4.38, 8.51, 22.4], [2.41, 6.37, 22.4], [-0.0, 6.41, 22.7], [-0.0, 9.61, 24.4], [4.01, 6.87, 24.7], [1.17, 7.51, 24.7], [0.37, 4.84, 24.7], [2.77, 8.01, 25.52], [5.54, 6.39, 26.65], [1.57, 9.0, 26.89], [4.29, 8.49, 26.9], [2.46, 6.32, 26.74], [2.77, 4.82, 27.88], [1.31, 5.44, 29.01], [4.05, 5.96, 28.89], [0.3, 8.12, 29.14], [2.77, 7.99, 29.08], [5.53, 6.35, 30.3], [4.36, 7.42, 31.33], [1.54, 6.79, 31.34], [2.4, 9.48, 30.87], [2.75, 4.62, 31.26], [1.49, 9.59, 46.3], [4.3, 4.79, 46.3], [0.16, 6.31, 46.49], [2.86, 8.1, 46.47], [0.09, 1.51, 46.49], [2.93, 3.3, 46.47], [1.53, 4.84, 46.24], [4.27, 0.03, 46.24], [1.5, 2.4, 45.29], [4.28, 2.38, 44.99], [4.29, 7.21, 45.29], [1.51, 7.19, 44.99], [2.96, 5.6, 44.98], [0.13, 8.81, 44.99], [2.83, 0.79, 44.98], [0.11, 4.01, 44.99], [1.5, 4.86, 43.6], [4.29, 0.05, 43.6], [0.2, 1.64, 43.61], [2.81, 3.15, 43.58], [0.04, 6.44, 43.61], [2.99, 7.96, 43.59], [1.52, 9.57, 43.45], [4.27, 4.77, 43.45], [1.48, 7.24, 42.23], [4.26, 7.08, 42.03], [4.31, 2.44, 42.22], [1.53, 2.28, 42.03], [3.01, 0.73, 42.07], [0.24, 4.01, 42.1], [2.79, 5.54, 42.07], [0.0, 8.82, 42.1], [1.49, 9.59, 40.79], [4.29, 4.78, 40.79], [0.17, 6.41, 40.64], [2.85, 7.94, 40.64], [0.07, 1.6, 40.63], [2.94, 3.13, 40.63], [1.52, 4.77, 40.49], [4.27, 9.56, 40.49], [1.51, 2.48, 39.23], [4.29, 2.26, 39.11], [4.29, 7.29, 39.22], [1.52, 7.06, 39.11], [3.03, 5.54, 39.16], [0.26, 8.81, 39.17], [2.77, 0.72, 39.16], [5.55, 4.01, 39.17], [1.51, 4.79, 37.83], [4.3, 9.58, 37.84], [0.18, 1.59, 37.72], [2.86, 3.13, 37.71], [0.06, 6.4, 37.72], [2.93, 7.93, 37.7], [1.53, 9.55, 37.54], [4.28, 4.75, 37.54], [1.48, 7.23, 36.31], [4.25, 7.06, 36.21], [4.32, 2.44, 36.32], [1.54, 2.24, 36.22], [3.05, 0.7, 36.23], [0.28, 3.98, 36.24], [2.76, 5.5, 36.21], [5.54, 8.79, 36.23], [1.53, 9.6, 34.89], [4.3, 4.72, 34.9], [0.14, 6.39, 34.75], [2.85, 7.89, 34.74], [0.08, 1.57, 34.8], [2.91, 3.09, 34.79], [1.5, 4.73, 34.51], [4.27, 9.53, 34.52], [1.47, 2.36, 33.42], [4.26, 2.28, 33.38], [4.35, 7.26, 33.4], [1.56, 6.99, 33.35], [3.07, 5.56, 33.41], [0.31, 8.7, 33.41], [2.8, 0.79, 33.45], [0.01, 3.86, 33.44]], "relaxed_positions_A": [[5.55, 3.21, 7.27], [3.93, 0.42, 7.3], [1.17, 1.2, 7.3], [3.22, 3.19, 7.3], [2.77, 1.6, 8.08], [2.77, 4.81, 9.21], [1.53, 2.73, 9.41], [4.36, 2.11, 9.42], [5.19, 4.77, 9.41], [0.0, 3.2, 10.55], [4.01, 3.71, 11.61], [1.22, 4.29, 11.6], [0.34, 1.61, 11.61], [2.77, 1.6, 11.7], [2.77, 4.81, 12.89], [4.31, 1.14, 13.7], [1.6, 0.5, 13.7], [2.41, 3.17, 13.7], [0.0, 3.2, 14.01], [2.77, 1.6, 15.7], [4.01, 3.67, 16.01], [1.17, 4.3, 16.01], [0.37, 1.64, 16.01], [0.0, 0.0, 16.82], [5.55, 3.2, 18.01], [4.32, 1.08, 18.12], [1.55, 0.52, 18.12], [2.45, 3.2, 18.12], [2.77, 1.6, 19.2], [1.23, 2.12, 20.28], [4.0, 2.68, 20.28], [3.1, 0.0, 20.28], [0.0, 0.0, 20.4], [5.55, 3.2, 21.58], [4.31, 4.34, 22.4], [1.6, 3.71, 22.4], [5.18, 1.57, 22.4], [2.77, 1.6, 22.7], [2.77, 4.81, 24.4], [1.24, 2.07, 24.7], [3.95, 2.7, 24.7], [3.14, 0.04, 24.7], [0.0, 3.2, 25.52], [2.77, 1.6, 26.69], [4.34, 4.22, 26.86], [1.52, 3.7, 26.86], [5.22, 1.52, 26.74], [0.01, 9.61, 27.88], [4.05, 0.61, 28.97], [1.24, 1.17, 28.88], [3.06, 3.25, 29.05], [5.54, 3.23, 29.07], [2.75, 1.51, 30.2], [1.49, 2.47, 31.28], [4.19, 2.12, 31.31], [5.16, 4.7, 30.89], [0.03, 0.05, 31.27], [2.77, 8.02, 7.27], [1.16, 5.23, 7.3], [3.95, 6.0, 7.3], [0.45, 8.0, 7.3], [5.55, 6.41, 8.08], [5.55, 0.0, 9.21], [4.31, 7.53, 9.41], [1.59, 6.92, 9.42], [2.42, 9.57, 9.41], [2.78, 8.01, 10.55], [1.23, 8.52, 11.61], [3.99, 9.1, 11.6], [3.11, 6.42, 11.61], [0.0, 6.41, 11.7], [5.55, 9.61, 12.89], [1.54, 5.94, 13.7], [4.38, 5.31, 13.7], [5.18, 7.97, 13.7], [2.77, 8.01, 14.01], [0.0, 6.41, 15.7], [1.24, 8.48, 16.01], [3.95, 9.11, 16.01], [3.14, 6.44, 16.01], [2.77, 4.81, 16.82], [2.77, 8.01, 18.01], [1.55, 5.89, 18.12], [4.32, 5.33, 18.12], [5.23, 8.01, 18.12], [0.0, 6.41, 19.2], [4.0, 6.93, 20.28], [1.23, 7.49, 20.28], [0.32, 4.81, 20.28], [2.77, 4.81, 20.4], [2.77, 8.01, 21.58], [1.54, 9.15, 22.4], [4.38, 8.51, 22.4], [2.41, 6.37, 22.4], [0.0, 6.41, 22.7], [0.0, 9.61, 24.4], [4.01, 6.87, 24.7], [1.17, 7.51, 24.7], [0.37, 4.84, 24.7], [2.77, 8.01, 25.52], [5.55, 6.4, 26.7], [1.56, 9.02, 26.86], [4.31, 8.5, 26.87], [2.46, 6.34, 26.74], [2.78, 4.83, 27.89], [1.28, 5.43, 28.97], [4.03, 5.95, 28.9], [0.31, 8.09, 29.12], [2.78, 7.98, 29.12], [5.54, 6.36, 30.33], [4.33, 7.42, 31.3], [1.55, 6.77, 31.32], [2.39, 9.49, 30.89], [2.78, 4.6, 31.28], [1.48, 9.57, 46.32], [4.28, 4.77, 46.32], [0.14, 6.29, 46.51], [2.84, 8.08, 46.49], [0.07, 1.49, 46.51], [2.92, 3.27, 46.49], [1.51, 4.82, 46.26], [4.25, 0.01, 46.26], [1.48, 2.38, 45.32], [4.26, 2.36, 45.01], [4.27, 7.19, 45.32], [1.49, 7.17, 45.01], [2.94, 5.58, 45.0], [0.11, 8.79, 45.02], [2.81, 0.77, 45.0], [0.09, 3.98, 45.02], [1.48, 4.83, 43.62], [4.27, 0.03, 43.62], [0.18, 1.62, 43.63], [2.79, 3.13, 43.61], [0.02, 6.42, 43.63], [2.97, 7.94, 43.61], [1.5, 9.55, 43.47], [4.25, 4.75, 43.47], [1.46, 7.22, 42.26], [4.24, 7.06, 42.05], [4.29, 2.42, 42.25], [1.51, 2.26, 42.05], [2.99, 0.71, 42.1], [0.22, 3.99, 42.12], [2.77, 5.52, 42.1], [-0.02, 8.79, 42.12], [1.47, 9.57, 40.81], [4.27, 4.75, 40.81], [0.15, 6.39, 40.66], [2.83, 7.92, 40.66], [0.06, 1.58, 40.66], [2.93, 3.11, 40.66], [1.5, 4.75, 40.51], [4.25, 9.54, 40.51], [1.49, 2.45, 39.25], [4.27, 2.24, 39.13], [4.27, 7.27, 39.25], [1.5, 7.04, 39.13], [3.02, 5.51, 39.18], [0.24, 8.79, 39.2], [2.75, 0.7, 39.18], [5.53, 3.99, 39.19], [1.49, 4.75, 37.87], [4.27, 9.55, 37.88], [0.15, 1.57, 37.76], [2.86, 3.12, 37.75], [0.06, 6.4, 37.75], [2.9, 7.92, 37.74], [1.5, 9.55, 37.56], [4.27, 4.75, 37.56], [1.49, 7.22, 36.33], [4.25, 7.05, 36.25], [4.29, 2.43, 36.34], [1.52, 2.23, 36.28], [3.02, 0.69, 36.26], [0.25, 3.98, 36.27], [2.75, 5.5, 36.25], [5.53, 8.78, 36.25], [1.49, 9.55, 34.92], [4.26, 4.73, 34.92], [0.09, 6.4, 34.79], [2.84, 7.88, 34.79], [0.09, 1.57, 34.85], [2.89, 3.1, 34.85], [1.48, 4.75, 34.56], [4.26, 9.52, 34.56], [1.5, 2.39, 33.39], [4.28, 2.27, 33.37], [4.31, 7.27, 33.42], [1.52, 6.97, 33.4], [3.05, 5.55, 33.43], [0.27, 8.71, 33.42], [2.8, 0.81, 33.5], [0.02, 3.84, 33.5]], "largest_force_eV_per_A": 0.069}, "notes_on_the_results": {"warnings": ["The Fermi level has reached r²SCAN's own conduction band, whose carriers hold it back, so the barriers are less sure. The edges are read just behind the relaxed atoms."]}, "run_times": ["structure search with the learned potential PET-MAD and D3 (194 atoms): 961 s on 16 vCPUs (AMD EPYC).", "r²SCAN+rVV10 potentials and edges of a bulk crystal in our DFT code (19 atoms): 8 s on 16 vCPUs (AMD EPYC).", "HSE06 band edges of a bulk crystal in our DFT code (19 atoms): 15 s on 60 vCPUs (AMD EPYC).", "r²SCAN+rVV10 relaxation of a slab in our DFT code, 7 runs (80 to 194 atoms): 116 to 1,919 s each on 16 vCPUs (Intel Xeon).", "r²SCAN+rVV10 single point of a slab in our DFT code, 3 runs (194 atoms): 311 to 352 s each on 60 vCPUs (Intel Xeon).", "r²SCAN+rVV10 single point of a slab in our DFT code, 4 runs (80 to 114 atoms): 74 to 202 s each on 16 vCPUs (Intel Xeon)."]}